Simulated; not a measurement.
{"formula": "FrGaHP3O10", "space_group": "C2", "property": "effective masses", "method": {"name": "r²SCAN without spin–orbit coupling or phonons, as the bare bands' conductivity masses, averaged over each edge's carriers at 300 K", "program": "The DFT code and BoltzTraP2 26.3.1"}, "notes": ["A carrier's mass is the harmonic mean over directions.", "The distance to the next band is the least at one k-point, among the states within 0.1 eV of the edge.", "Values are capped at 50 mₑ. A heavier mass is only rough, and the interpolation's noise can make it far too light.", "Coordinates of k are in the reciprocal axes of the conventional cell.", "The remaining notes are on the crystal's structure and ground state.", "Nearly all the compounds of Fr from which the hull is built are copies of like elements' compounds, so a missing competing phase is likelier than usual.", "The gap in r²SCAN is typically 20 to 30% too narrow, by our tests."], "caution": "Some of these results are doubtful; see the notes after them.", "values": {"electron_mass_mₑ": 0.48, "electron_masses_by_direction_mₑ": {"at 4° from [10−1]": 0.45, "along b": 0.49, "at 23° from the normal to the ab plane": 0.5}, "electron_density_of_states_mass_mₑ": 0.47, "effective_density_of_conduction_states_at_300_K_per_cm3": 8.1e+18, "conduction_bottom_at": "Γ", "distance_to_the_next_conduction_band_eV": 1.69, "hole_mass_mₑ": 10, "hole_masses_by_direction_mₑ": {"along a": 3.6, "along b": "over 50", "normal to the ab plane": "over 50"}, "hole_density_of_states_mass_mₑ": 15, "effective_density_of_valence_states_at_300_K_per_cm3": 1.5e+21, "valence_top_at": "zone-boundary point k = (0, 1, 0)", "distance_to_the_next_valence_band_eV": 0.08}, "structure": {"cell": {"a": 9.03, "b": 8.823, "c": 6.252, "beta": 111.48}, "sites": [["Fr", "2a", 0, 0, 0], ["Ga", "2b", 0, 0.6636, 0.5], ["H", "2b", 0, 0.2571, 0.5], ["P", "2a", 0, 0.5662, 0], ["P", "4c", 0.1817, 0.3839, 0.3916], ["O", "4c", 0.0511, 0.6577, 0.8371], ["O", "4c", 0.0579, 0.2599, 0.3562], ["O", "4c", 0.1435, 0.4574, 0.1362], ["O", "4c", 0.1501, 0.8286, 0.5381], ["O", "4c", 0.1664, 0.5112, 0.5451]], "relaxed_in": "r²SCAN", "starting_structure": "a guess, made by putting other elements into another crystal's structure, with its cell estimated from like compounds, by learned potentials and a fit to DFT's volumes"}, "ground_state": {"method": "r²SCAN", "program": "dft", "energy_above_hull_meV_per_atom": 0, "magnetic_order": "none"}, "notes_on_the_results": {"notes": ["Holes, whose edge lies at the zone-boundary point k = (0, 1, 0): 3.64 mₑ along a, 73 along b and 180 normal to the ab plane, with a harmonic mean of 10.2. Their density-of-states mass, with all bands and valleys, is 15.2 mₑ. At the edge's own wavevector, the next band lies 0.44 eV lower. Among the states within 0.1 eV of the edge, that vertical distance falls to about 0.08 eV."], "on_the_method": {"known_error": "We have no test on bands as narrow as its holes', whose masses depend strongly on the functional, and whose real carriers often hop as small polarons, while in our tests the electrons' masses of 12 semiconductors were 8% off HSE06's."}}, "run_times": {"this_property": ["r²SCAN single point with band energies, 5 runs (16 atoms, 45 k-points): from 11 s (bands at 72 k-points) to 48 s (bands at 262 k-points) on 16 vCPUs, summing to 2.6 min.", "BoltzTraP2, band interpolation and Boltzmann transport (16 atoms, 4 bands, 596 irreducible k-points): 6 s on 4 vCPUs (Intel Xeon).", "Together these used 41 vCPU-minutes."]}}